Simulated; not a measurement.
{"formula": "Ba5Cu2Ga", "space_group": "I4/mcm", "property": "plasma frequency and Fermi velocity", "method": {"name": "r²SCAN", "program": "The DFT code and BoltzTraP2 26.3.1", "known_error": "In our tests on 28 metals, its plasma frequencies missed the measured ones by 13% in the median and were mostly too high, most of all in the magnets Fe and FeSn, at 1.7 and 2.6 times the measured."}, "notes": ["BoltzTraP2 interpolated the bands from 625 irreducible k-points. The sums over the Fermi surface are at 300 K, without spin–orbit coupling. The plasma frequency is Drude's, unscreened. All electrons are taken to have one mean free path λ, which isn't calculated. Correlations that make electrons heavier are left out.", "These are the figures of the magnetic order that is given, and can change much with that order."], "caution": "The crystal's structure or ground state is in some doubt; see the notes after the results.", "structure": {"cell": {"a": 8.62, "c": 16.473}, "sites": [["Ba", "4c", 0, 0, 0], ["Ba", "16l", 0.18, 0.68, 0.1431], ["Cu", "8h", 0.4013, 0.9013, 0], ["Ga", "4a", 0, 0, 0.25]], "relaxed_in": "r²SCAN", "starting_structure": "a guess, made by putting other elements into a known structure and scaling its cell"}, "values": {"plasma_frequency_eV": 1.76, "rms_fermi_velocity_1e5_m_per_s": 2.39, "resistivity_times_mean_free_path_1e-16_ohm_m2": 40.4, "lowest_plasma_frequency_eV": 1.65, "highest_plasma_frequency_eV": 1.82, "resistivity_times_mean_free_path_along_best_axis_1e-16_ohm_m2": 37.8, "resistivity_times_mean_free_path_along_worst_axis_1e-16_ohm_m2": 46.9, "spin_polarisation_of_current_percent": 7}, "ground_state": {"method": "r²SCAN", "program": "dft", "energy_above_hull_meV_per_atom": 58, "magnetic_order": "ferromagnetic", "kind_of_order_is_decided_in_this_method": false}, "notes_on_the_results": {"notes": ["The plasma frequency is 1.82 eV in the ab plane and 1.65 along c, with a root mean square of 1.76.", "The resistivity times λ is 37.8 × 10⁻¹⁶ Ω m² in the ab plane and 46.9 along c, with a harmonic mean of 40.4.", "The mean plasma frequency is 1.29 eV for the majority spin and 1.20 eV for the minority spin, which add in squares. In these sums the two spins have 0.43 and 0.37 states per eV and atom, with root-mean-square velocities of 2.40 and 2.38 × 10⁵ m/s. With one relaxation time, the current's spin polarisation is 7%, in favour of the majority spin.", "The remaining notes are on the crystal's structure and ground state.", "The magnetic order is undecided, since no order with opposed spins was tried. DFT often gives a metal weak moments that the real one lacks, so this one's may not be real."]}, "run_times": {"this_property": ["r²SCAN single point with band energies, 10 runs (16 atoms, 147 k-points, spin-polarised): from 62 s (bands at 46 k-points) to 4.0 min (bands at 320 k-points) on 16 vCPUs (Intel Xeon), summing to 25 min.", "BoltzTraP2, band interpolation and Boltzmann transport, 5 runs (16 atoms): from 5 s (20 bands, 20 irreducible k-points) to 9 s (23 bands, 625 irreducible k-points) on 4 vCPUs (AMD EPYC), summing to 30 s.", "Together these used 6.6 vCPU-hours."]}}